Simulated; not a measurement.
{"title": "Diffusion of B through V, as an interstitial", "series": ["B in elemental metals, between the sites", "Light impurities in V, between the sites"], "method": "Plane-wave PAW DFT in VASP 6.6.1, in a neutral periodic cell of the ideal crystal, of fixed size, with no spin–orbit coupling. The supercells have no spin, though PBEsol tested the guest's main structures for a moment. The learned potentials PET-OMat-S 1.0 and PET-MAD-S 1.6 proposed structures and shaped the optimiser's steps, and give none of the values. r²SCAN relaxed them with quicker settings: a coarse 2×2×2 k-mesh, a smearing of 0.2 eV, a cutoff of 400 eV, and softer PAW datasets, some with fewer semicore shells. Those also gave the guest's force constants, by central differences with the host held still. Its final energies are single points at 500 eV, with the recommended or harder datasets, on a 5×5×5 mesh in the coarse mesh's density (Harris's energy), extrapolated from a smearing of 0.1 eV to none. For those each structure was given any symmetry that it had within 0.1 Å, and stretched to those datasets' lattice, which was relaxed at 800 eV. r²SCAN+rVV10, PBEsol and RPBE gave single points at those structures on the coarse mesh, stretched to each one's own lattice (for r²SCAN+rVV10 only to first order, by the pressure), and take r²SCAN's correction for the mesh and its force constants. Each relaxed its own gases and elements.", "search": "Between them the potentials found 4 forms and tried 47 paths. r²SCAN's runs on those that could matter numbered 4 for single points, 1 for relaxations and 2 for searches for saddles. Each new saddle that converged was followed down to its ends. Twenty random cases were searched again, harder and from another seed but with the same potentials. They gave no path that was over 0.02 eV (1%) lower. The guest may push out a host atom that stays near, but the crystal has no other defect. In a real film, grain boundaries are often much faster than the lattice.", "definitions": "A migration barrier is the highest saddle of the lowest path found on which the guest can travel without end in those directions, over its lowest form. Directions are on the conventional cell's three axes. The diffusivity is a lone interstitial's, from harmonic transition-state theory for each hop found, summed over the crystal's network of them. It counts only the guest's own vibrations, and leaves out the host's, tunnelling, recrossing, expansion, melting and changes of phase. The theory fails where a barrier is under a few kT, and an error of 0.1 eV is 0.75 decades at 400 °C. The activation energy and D₀ are those of the tangent to ln D against 1/kT. The permeability is the interstitials' steady flux times a film's thickness, with 1 bar of each named gas on one side and no guest on the other. It assumes a dilute solution, surfaces in equilibrium with the gases, and that no compound of the guest forms, so under a reactive gas it's only a coefficient, to be scaled down to the guest's real activity. A relaxation volume is the defect's swelling of the crystal at a fixed shape: the rise in the cell's pressure times its volume, over the bulk modulus for an even scaling of the perfect crystal. A free crystal's can differ much where the crystal is anisotropic or its atoms shift under pressure, and a small one even in sign. The strain energy is roughly what the even swelling would release, and hasn't been taken off.", "known_errors": "The main method was set against measurements of B, C, N or O in metals, few of which are the metals of chips: 17 activation energies were off by 11% on average (0.16 eV, at worst 0.59, and 8 too high), and their changes between hosts by 43%, with the right sign in 26 of the 27 large ones; 14 diffusivities were off by 1.3 decades on average (at worst 2.8, and 2 too high). That missed our marks for the diffusivities. Any other quantity here is unchecked. In tests, a still finer mesh moved barriers by up to 0.04 eV (3%) in eight cases, harder datasets at 600 eV by up to 0.01 eV (1%) in six, and a self-consistent density by as much in five. The fine mesh's own correction can be 0.2 eV (about 10%), so the path that the coarse one chose may not be quite the lowest. The cell's size wasn't tested. Relaxation volumes come from the coarse mesh, and were up to 12% off for five interstitials, and probably about 20% for copper's vacancy, though one doubtful test gave 50%. A hop that seemed to lie well under the highest had only one single point, which can miss its top.", "doubts": ["In tests with spin in another program, r²SCAN gave this crystal moments, alone or around a vacancy, which are probably an error of that functional. These runs leave them out."], "host": {"name": "V", "structure": "body-centred cubic", "space_group": "Im-3m (229)", "r²SCAN lattice constants, Å": [2.986, 2.986, 2.986], "r²SCAN bulk modulus, under a uniform stretch with no relaxation, GPa": 194, "supercell": "108 sites, about 13 Å or more from their images"}, "traps": "In r²SCAN, a vacancy binds this guest by 2.31 eV. Such traps lower the effective diffusivity, but not the steady permeation by interstitials.", "values": {"migration barrier in all three dimensions, eV": {"static": {"r²SCAN": 0.55, "r²SCAN+rVV10": 0.55, "PBEsol": 0.53, "RPBE": 0.55}, "with zero-point energies": {"r²SCAN": 0.51, "r²SCAN+rVV10": 0.52, "PBEsol": 0.5, "RPBE": 0.52}}, "agreement": "r²SCAN, r²SCAN+rVV10, PBEsol and RPBE put the lowest static barrier from 0.53 to 0.55 eV, a spread of 4% of r²SCAN's value.", "diffusivity": {"log₁₀ D, with D in m²/s": {"100 °C": {"r²SCAN": -13.4, "r²SCAN+rVV10": -13.5, "PBEsol": -13.4, "RPBE": -13.9}, "400 °C": {"r²SCAN": -10.1, "r²SCAN+rVV10": -10.1, "PBEsol": -10.1, "RPBE": -10.5}, "800 °C": {"r²SCAN": -8.6, "r²SCAN+rVV10": -8.6, "PBEsol": -8.5, "RPBE": -8.8}}, "activation energy at 400 °C, eV": {"r²SCAN": 0.55, "r²SCAN+rVV10": 0.56, "PBEsol": 0.55, "RPBE": 0.58}, "log₁₀ D₀ at 400 °C, with D₀ in m²/s": {"r²SCAN": -6.0, "r²SCAN+rVV10": -6.0, "PBEsol": -6.0, "RPBE": -6.1}}, "log₁₀ of the permeability, in atoms m⁻¹ s⁻¹": {"under B₂H₆ and H₂": {"100 °C": {"r²SCAN": 21.5, "r²SCAN+rVV10": 22.4, "PBEsol": 20.2, "RPBE": 19.1}, "400 °C": {"r²SCAN": 24.6, "r²SCAN+rVV10": 25.1, "PBEsol": 23.9, "RPBE": 23.2}, "800 °C": {"r²SCAN": 26.2, "r²SCAN+rVV10": 26.5, "PBEsol": 25.7, "RPBE": 25.2}}}}, "the lowest form, in r²SCAN": {"form": "The guest lies 1.49 Å from the nearest site, which is one of V.", "guest's nearest atoms' distances, Å": {"V": [2.0, 2.0, 2.11, 2.11, 2.11, 2.11]}, "guest's Bader charge, e": -1.62, "guest's Bader volume, Å³": 11.4, "quanta of the guest's vibrations, meV": [69, 69, 92], "relaxation volume, Å³": 8.9, "strain energy of the fixed cell, eV": 0.03, "atoms around the guest (x y z from it, Å)": "V -2.00 0.00 0.00; V 2.00 0.00 0.00; V 0.00 -1.49 -1.49; V 0.00 1.49 -1.49; V 0.00 -1.49 1.49; V 0.00 1.49 1.49; V 1.51 0.00 -2.96; V 1.51 -2.96 0.00; V -1.51 2.96 0.00; V -1.51 0.00 2.96; V 1.51 2.96 0.00; V 1.51 0.00 2.96; V -1.51 0.00 -2.96; V -1.51 -2.96 0.00"}, "the highest saddle for travel in all three dimensions, in r²SCAN": {"on a hop in which": "the guest moves 1.49 Å", "form": "The guest lies 1.67 Å from the nearest site, which is one of V.", "guest's nearest atoms' distances, Å": {"V": [2.03, 2.03, 2.03, 2.03, 2.5, 2.5, 2.5, 2.5]}, "guest's Bader charge, e": -1.58, "guest's Bader volume, Å³": 11.5, "quanta of the guest's vibrations across the path, meV": [83, 83], "relaxation volume, Å³": 9.0, "strain energy of the fixed cell, eV": 0.03, "atoms around the guest (x y z from it, Å)": "V 0.00 -1.88 -0.77; V -1.88 0.00 0.77; V 0.00 1.88 -0.77; V 1.88 0.00 0.77; V 1.43 0.00 -2.05; V 0.00 -1.43 2.05; V 0.00 1.43 2.05; V -1.43 0.00 -2.05"}, "path": {"about": "These hops can be repeated without end, with any steps between forms that differ by under 0.35 Å, which are taken to have no barrier and aren't listed. Energies here are r²SCAN's with the quicker settings, which can be 0.1 eV or more off, over form A, which is the lowest. A form with no energy wasn't fully relaxed in DFT, and its shape may be a learned potential's.", "forms": {"A": {"energy, eV": 0.0, "form": "The guest lies 1.49 Å from the nearest site, which is one of V.", "guest's nearest atoms' distances, Å": {"V": [2.0, 2.0, 2.11, 2.11, 2.11, 2.11]}}}, "hops": [{"from": "A", "to": "A", "in which": "the guest moves 1.49 Å", "top, eV": 0.56}]}, "run_times": ["a perfect crystal, relaxed in r²SCAN in VASP, 4 runs (1 to 12 atoms): 53 to 417 s each on 32 vCPUs (AMD EPYC, Intel Xeon).", "a perfect crystal, relaxed in PBEsol in VASP, 3 runs (1 to 12 atoms): 34 to 209 s each on 32 vCPUs (AMD EPYC, Intel Xeon).", "a perfect crystal, relaxed in RPBE in VASP, 3 runs (1 to 12 atoms): 36 to 324 s each on 32 vCPUs (AMD EPYC, Intel Xeon).", "a perfect crystal, relaxed in r²SCAN+rVV10 in VASP, 3 runs (1 to 12 atoms): 78 to 400 s each on 32 vCPUs (AMD EPYC, Intel Xeon).", "a reference gas, relaxed in r²SCAN in VASP, with its vibrations, 2 runs (2 to 8 atoms): 197 to 926 s each on 16 vCPUs (AMD EPYC).", "a reference gas, relaxed in PBEsol in VASP, with its vibrations, 2 runs (2 to 8 atoms): 195 to 347 s each on 16 vCPUs (AMD EPYC).", "a reference gas, relaxed in RPBE in VASP, with its vibrations, 2 runs (2 to 8 atoms): 90 to 338 s each on 16 vCPUs (AMD EPYC).", "a reference gas, relaxed in r²SCAN+rVV10 in VASP, with its vibrations, 2 runs (2 to 8 atoms): 550 to 2,376 s each on 16 vCPUs (AMD EPYC).", "single points in r²SCAN and r²SCAN+rVV10 in VASP, with Bader charges by critic2, and r²SCAN's levels on the fine mesh, 4 runs (108 to 109 atoms): 4,567 to 8,875 s each on 32 vCPUs (AMD EPYC, Intel Xeon).", "a PBEsol single point in VASP, on the coarse mesh, 4 runs (108 to 109 atoms): 1,324 to 1,677 s each on 16 vCPUs (AMD EPYC, Intel Xeon).", "a RPBE single point in VASP, on the coarse mesh, 4 runs (108 to 109 atoms): 1,192 to 2,394 s each on 16 vCPUs (AMD EPYC, Intel Xeon).", "a search for forms and paths with the learned potential PET-OMat-S 1.0, which only proposes structures (109 atoms): 315 s on 8 vCPUs (Intel Xeon).", "a search for forms and paths with the learned potential PET-MAD-S 1.6, which only proposes structures (109 atoms): 487 s on 8 vCPUs (AMD EPYC).", "the choice of the next runs, with any further paths from the learned potential PET-OMat-S 1.0, 3 runs: 1 to 3 s each on 4 vCPUs (AMD EPYC).", "a r²SCAN single point in VASP, to screen a proposed structure, 4 runs (109 atoms): 1,060 to 1,479 s each on 16 vCPUs (AMD EPYC, Intel Xeon).", "a r²SCAN relaxation in VASP, with the guest's force constants (109 atoms): 4,789 s on 32 vCPUs (AMD EPYC).", "a r²SCAN search for a saddle in VASP, with the guest's force constants and a descent to its ends, 2 runs (109 atoms): 5,293 to 6,376 s each on 32 vCPUs (AMD EPYC).", "PBEsol single points in VASP, with and without spin, 2 runs (109 atoms): 3,422 to 3,699 s each on 16 vCPUs (AMD EPYC)."]}